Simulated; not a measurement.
{"formula": "LuOsO4", "space_group": "P-1", "property": "orbital make-up of the electronic states", "method": {"name": "r²SCAN, with Löwdin's projections of the states", "program": "our DFT code", "known_error": "In our tests on 61 crystals, our DFT code and VASP agreed within 0.05 eV on a centre and 1 point on a share nine times in ten, but another choice of orbitals often changes a share by 10 to 60% of itself, and typically moves a centre by 0.1 eV, or by 0.3 for an early metal's d and 0.7 for a metal's p."}, "notes": ["Our DFT code projects the states on free atoms' orbitals, made orthogonal by Löwdin's method, and our own script averages over energy, so counts and shares are approximate.", "A shell's centre is the mean energy of the middle 80% of its filled states, over all its element's atoms, and its marks are the means around their 10% and 90% points. Its count includes its share of the bonds, so a formally empty shell has one too.", "What a shell has below the lowest energy that is counted, as in the 2s bands of N, O and F, is left out, so its count can be short.", "Energies are from the valence-band top, and states are counted down to −12 eV. A shell may have gaps between its marks, so its centre is a mean and needn't be a level. Weight in a distant band can pull a mark far out, and the centre too.", "The shares of the highest filled and the lowest empty state are means over any states that are degenerate with them. Those within 0.3 eV can differ, since a flatter band nearby can outweigh that state.", "The rest of the states lies in shells that aren't named, such as most elements' outer s, or in no orbital, as between the atoms. Most metals' empty p shells aren't projected on, so their neighbours' counts and shares take in part of that weight.", "The d shell of Lu is wide enough to take in part of the neighbours' states, so its weight in the filled states can be too high.", "r²SCAN puts Lu's filled 4f levels too high, so their centre is too shallow.", "These states are calculated without spin–orbit coupling, which would split Lu 4f and Os 5d.", "The remaining notes are on the crystal's structure and ground state.", "With spin–orbit coupling a gap in r²SCAN is usually too narrow, so it needn't be nearer the real one than the gap without.", "The magnetic orders were compared without spin–orbit coupling, which is strong on Os, and can change which is lowest.", "r²SCAN can choose the wrong magnetic order, or give one to a crystal that really has none."], "caution": "The crystal's structure or ground state is in some doubt; see the notes after the results.", "values": {"filled_shells": {"Lu 5d": {"electrons_per_atom": 1.1, "centre_eV": -4.29, "lower_mark_eV": -6.8, "upper_mark_eV": -1.8}, "Lu 4f": {"electrons_per_atom": 14.0, "centre_eV": -3.04, "lower_mark_eV": -3.5, "upper_mark_eV": -2.5}, "Os 5d": {"electrons_per_atom": 5.3, "centre_eV": -4.38, "lower_mark_eV": -7.5, "upper_mark_eV": -0.3}, "O 2p": {"electrons_per_atom": 4.9, "centre_eV": -4.05, "lower_mark_eV": -7.0, "upper_mark_eV": -1.6}}, "shares_within_0.3_eV_of_the_valence_band_top_percent": {"Os 5d": 49, "O 2p": 46, "Lu 5d": 2, "Lu 4f": 1, "the rest": 3}, "shares_within_0.3_eV_of_the_conduction_band_bottom_percent": {"Os 5d": 66, "O 2p": 27, "Lu 5d": 2, "the rest": 4}, "shares_of_the_highest_filled_state_percent": {"Os 5d": 48, "O 2p": 48, "Lu 5d": 1, "Lu 4f": 1, "the rest": 2}, "shares_of_the_lowest_empty_state_percent": {"Os 5d": 70, "O 2p": 21, "Lu 5d": 3, "the rest": 6}}, "structure": {"cell": {"a": 5.252, "b": 7.31, "c": 7.479, "alpha": 81.03, "beta": 86.83, "gamma": 89.25}, "sites": [["Lu", "2i", 0.2006, 0.3922, 0.332], ["Lu", "2i", 0.2618, 0.8857, 0.3747], ["Os", "2i", 0.2415, 0.2989, 0.8344], ["Os", "2i", 0.284, 0.8035, 0.8349], ["O", "2i", 0.0162, 0.8856, 0.6698], ["O", "2i", 0.0479, 0.3251, 0.6096], ["O", "2i", 0.0805, 0.8043, 0.0537], ["O", "2i", 0.1435, 0.5579, 0.8278], ["O", "2i", 0.3924, 0.0562, 0.8227], ["O", "2i", 0.3967, 0.3009, 0.0647], ["O", "2i", 0.4528, 0.6224, 0.3022], ["O", "2i", 0.4963, 0.1796, 0.3951]], "relaxed_in": "r²SCAN", "starting_structure": "a guess, made by putting other elements into another crystal's structure, and relaxing or resizing it with learned potentials"}, "ground_state": {"method": "r²SCAN", "program": "our DFT code", "energy_above_hull_meV_per_atom": 0, "magnetic_order": "antiferromagnetic"}, "notes_on_the_results": {"notes": ["The remaining notes are on the crystal's structure and ground state.", "The ground state's band edges weren't searched for again with spin–orbit coupling, so its gap with that may be too wide.", "Without a U, the gap in r²SCAN of a compound with moments on an open d shell can be several times too narrow."]}, "run_times": {"this_property": ["Our DFT code, r²SCAN single point with density of states (48 atoms, 72 k-points, 352-point k-mesh for the density of states, spin-polarised): 4.0 min on 16 vCPUs (AMD EPYC)."]}}